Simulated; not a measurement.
{"subject": "Diffusion of C as an interstitial along the Σ3 (111)[1-10] symmetric tilt boundary of NiSi2 (fluorite)", "series": ["Interstitials diffusing along the Σ3 (111)[1-10] symmetric tilt boundary of NiSi2 (fluorite), in which the moving element changes", "Diffusion of C as an interstitial along grain boundaries of NiSi2 (fluorite), in which the boundary changes"], "method": "Plane-wave PAW r²SCAN, at a cutoff of 480 eV, with no spin–orbit coupling, zero-point energy, tunnelling or entropy. The periodic cell has 210 sites and one defect, 10.1 Å from its images. Its size is fixed, as are the atoms at its second boundary, 16.4 Å away. The perfect crystal's cell has 96 sites, and meshes that are about as dense. A learned potential proposed the defect's forms and the hops between them, some of several atoms at once, within about 4.5 Å of the boundary. An optimiser of ours then relaxed on r²SCAN's forces the forms that might be lowest, and the forms and saddles of the lowest routes, aiming at 0.03 eV/Å, on 4 k-points and with a Gaussian smearing of 0.25 eV. Those runs had no spin. Hops in which atoms pass from site to site in a ring round the cell, or that take an antisite about half its width from the rest of the defect, were left out. Each relaxed hop was traced from end to end, in steps that move no atom by more than about 1 Å, so a short one may have no points but its ends and its top. No frequencies were calculated. Each energy is a single point on 21 k-points, with a search for lower electronic states, extrapolated from a smearing of 0.15 eV. There the program solves a few k-points and interpolates to the rest, and the search's trials take a coarser mesh. The other methods are such single points on r²SCAN's deciding structures, on 21 k-points, scaled to their own volume of NiSi2: PBEsol (390 eV, lengths × 1.0007) and RPBE (390 eV, lengths × 1.0174). Lengths, charges and moments are r²SCAN's. A route is a chain of hops that carries C on without end, at least partly along the named direction, and its migration barrier is its highest point over that defect's lowest form. Each migration barrier counts from the lowest state in its own cell, so where the boundary binds the mover it can have a higher one than the crystal and still carry more.", "known_errors": "In random cases without a gap, a second search, twice as hard and on another potential, changed the easiest direction's value by 0.03 eV on average (2% of the mean value), and by over 0.1 eV in 4 of 32, and the other direction's by 0.02 eV on average (1% of the mean value), and by over 0.1 eV in 3 of 32. In tests, mostly of metals' grain boundaries, a new search in a cell of about twice the area changed the easiest direction's value by 0.15 eV on average (8% of the mean value), and by over 0.1 eV in 7 of 12, and the other direction's by 0.13 eV on average (6% of the mean value), and by over 0.1 eV in 3 of 11. One ordered boundary or interface at 0 K isn't a real one, which is more disordered and has many routes. ", "lab_check": "Too few measurements could be compared to pass or fail our migration barriers in conducting compounds. The mean error of r²SCAN was 1.56 eV for 3 loosely measured activation energies of guests in films of TiN (205% of their size, with all of ours too high). Such measurements disagree widely, and a film may have open gaps between its grains.", "clean_boundary": {"method": "r²SCAN", "crystal": "fluorite", "sigma": 3, "disorientation_deg": 60.0, "energy_J_m2": 0.639, "excess_volume_A": 0.82, "work_of_separation_J_m2": 1.59, "roomiest_hole_radius_A": 2.51, "roomiest_hole_radius_in_the_bulk_A": 2.33, "repeat_in_coincidence_cells": 1, "found_by": "A search of 7,980 trials on interatomic potentials, ranked by the learned PET-MAD, varied the grains' slide, the boundary's number of atoms and its repeat, at the crystal's composition. r²SCAN relaxed the lowest candidates, and this is the lowest of those that ended soundly, or the simplest that ties with it."}, "in_the_perfect_crystal": [{"defect": "C as an interstitial", "searched": {"PET-MAD": {"starts": 19, "forms": 1, "paths": 28}, "r²SCAN": {"forms": 1, "paths": 3, "further_tops_looked_at": 5}}, "forms": [{"form": "A", "C": {"neighbours_A": {"Si": [1.78, 1.85, 1.86], "Ni": [1.91]}, "next_atom_beyond_those_A": 2.6, "Voronoi_volume_A3": 10.0, "Bader_charge_e": -2.5}, "over_the_lowest_form_eV": {"r²SCAN": 0.0}}], "main_hops": [{"hop": 1, "between_forms": ["A", "A"], "atoms_that_move_A": [["C", 0.8]], "C_at_the_top": {"neighbours_A": {"Si": [1.82, 1.82, 2.06, 2.09], "Ni": [1.9]}, "next_atom_beyond_those_A": 2.88, "Voronoi_volume_A3": 9.7, "Bader_charge_e": -2.49}, "top_over_its_two_ends_eV": {"r²SCAN": [0.15, 0.15]}, "top_over_the_lowest_form_eV": {"r²SCAN": 0.15}}, {"hop": 2, "between_forms": ["A", "A"], "atoms_that_move_A": [["C", 1.4]], "C_at_the_top": {"neighbours_A": {"Si": [1.76, 1.76], "Ni": [1.83]}, "next_atom_beyond_those_A": 2.72, "Voronoi_volume_A3": 11.3, "Bader_charge_e": -2.02}, "top_over_its_two_ends_eV": {"r²SCAN": [0.52, 0.52]}, "top_over_the_lowest_form_eV": {"r²SCAN": 0.52}}, {"hop": 3, "between_forms": ["A", "A"], "atoms_that_move_A": [["C", 1.23], ["Si", 0.88]], "C_at_the_top": {"neighbours_A": {"Si": [1.76, 1.76], "Ni": [2.1, 2.14]}, "next_atom_beyond_those_A": 2.62, "Voronoi_volume_A3": 10.1, "Bader_charge_e": -2.24}, "top_over_its_two_ends_eV": {"r²SCAN": [0.57, 0.57]}, "top_over_the_lowest_form_eV": {"r²SCAN": 0.57}}], "lowest_route_in_any_direction": {"hops_in_a_repeat": 4, "repeat_A": 3.8, "highest_hop": 3, "migration_barrier_eV": {"r²SCAN": 0.57, "PBEsol": 0.5, "RPBE": 0.45}}}], "at_the_boundary": [{"defect": "C as an interstitial", "searched": {"PET-MAD": {"starts": 58, "forms": 33, "paths": 667}, "r²SCAN": {"forms": 9, "paths": 7, "further_tops_looked_at": 21}}, "forms": [{"form": "A", "C": {"height_A": 0.0, "neighbours_A": {"Si": [1.88, 1.88], "Ni": [2.11, 2.12]}, "next_atom_beyond_those_A": 3.19, "Voronoi_volume_A3": 12.3, "Bader_charge_e": -1.95}, "atoms_between_sites": ["C", "Si", "Si"], "host_atoms_well_off_their_sites": 2, "over_the_lowest_form_eV": {"r²SCAN": 0.0}}, {"form": "B", "C": {"height_A": 0.81, "neighbours_A": {"Si": [1.84, 1.89, 2.06], "Ni": [2.18, 2.18]}, "next_atom_beyond_those_A": 3.23, "Voronoi_volume_A3": 11.8, "Bader_charge_e": -2.24}, "atoms_between_sites": ["C", "Si"], "host_atoms_well_off_their_sites": 1, "over_the_lowest_form_eV": {"r²SCAN": 0.38}}, {"form": "C", "C": {"height_A": 0.1, "neighbours_A": {"Si": [1.97, 1.97, 2.07], "Ni": [2.04, 2.15]}, "next_atom_beyond_those_A": 2.82, "Voronoi_volume_A3": 12.4, "Bader_charge_e": -1.9}, "over_the_lowest_form_eV": {"r²SCAN": 0.41}}, {"form": "D", "C": {"height_A": 0.06, "neighbours_A": {"Si": [1.86, 1.9], "Ni": [2.01, 2.22]}, "next_atom_beyond_those_A": 2.87, "Voronoi_volume_A3": 13.2, "Bader_charge_e": -1.9}, "atoms_between_sites": ["C", "Si"], "host_atoms_well_off_their_sites": 1, "over_the_lowest_form_eV": {"r²SCAN": 0.45}}, {"form": "E", "C": {"height_A": 0.06, "neighbours_A": {"Si": [1.86, 1.9], "Ni": [2.01, 2.21]}, "next_atom_beyond_those_A": 2.86, "Voronoi_volume_A3": 13.1, "Bader_charge_e": -1.89}, "atoms_between_sites": ["C", "Si"], "host_atoms_well_off_their_sites": 1, "over_the_lowest_form_eV": {"r²SCAN": 0.45}}], "main_hops": [{"hop": 1, "between_forms": ["D", "C"], "atoms_that_move_A": [["Si", 1.46], ["C", 0.95]], "C_at_the_top": {"height_A": 0.0, "neighbours_A": {"Si": [1.9, 2.18, 2.38, 2.39], "Ni": [2.04, 2.11]}, "next_atom_beyond_those_A": 3.08, "Voronoi_volume_A3": 12.1, "Bader_charge_e": -1.53}, "top_over_its_two_ends_eV": {"r²SCAN": [0.26, 0.3]}, "top_over_the_lowest_form_eV": {"r²SCAN": 0.71}}, {"hop": 2, "between_forms": ["D", "A"], "atoms_that_move_A": [["Si", 1.65]], "Si_at_the_top": {"height_A": 0.67, "neighbours_A": {"C": [1.88], "Ni": [2.19, 2.54], "Si": [2.39]}, "next_atom_beyond_those_A": 2.68, "Voronoi_volume_A3": 16.8, "Bader_charge_e": 1.07}, "top_over_its_two_ends_eV": {"r²SCAN": [0.3, 0.75]}, "top_over_the_lowest_form_eV": {"r²SCAN": 0.75}}, {"hop": 3, "between_forms": ["B", "E"], "atoms_that_move_A": [["C", 1.51], ["Si", 0.81]], "C_at_the_top": {"height_A": 0.51, "neighbours_A": {"Si": [1.83, 1.84], "Ni": [1.98]}, "next_atom_beyond_those_A": 2.92, "Voronoi_volume_A3": 14.4, "Bader_charge_e": -1.94}, "top_over_its_two_ends_eV": {"r²SCAN": [0.4, 0.32]}, "top_over_the_lowest_form_eV": {"r²SCAN": 0.78}}, {"hop": 4, "between_forms": ["A", "B"], "atoms_that_move_A": [["Si", 1.46], ["C", 1.23]], "C_at_the_top": {"height_A": 0.5, "neighbours_A": {"Si": [1.83, 1.84], "Ni": [1.98]}, "next_atom_beyond_those_A": 2.91, "Voronoi_volume_A3": 14.4, "Bader_charge_e": -1.93}, "top_over_its_two_ends_eV": {"r²SCAN": [0.78, 0.41]}, "top_over_the_lowest_form_eV": {"r²SCAN": 0.78}}], "lowest_route_along_[1-10]": {"hops_in_a_repeat": 5, "repeat_A": {"[1-10]": 3.81, "[11-2]": 0.0}, "highest_hop": 4, "migration_barrier_eV": {"r²SCAN": 0.78, "PBEsol": 0.91, "RPBE": 0.67}}, "lowest_route_along_[11-2]": {"hops_in_a_repeat": 5, "repeat_A": {"[1-10]": 1.9, "[11-2]": 3.3}, "highest_hop": 4, "migration_barrier_eV": {"r²SCAN": 0.78, "PBEsol": 0.91, "RPBE": 0.67}}}], "result": {"in the perfect crystal": {"migration_barrier_eV": {"r²SCAN": 0.57, "PBEsol": 0.5, "RPBE": 0.45}}, "along [1-10]": {"migration_barrier_eV": {"r²SCAN": 0.78, "PBEsol": 0.91, "RPBE": 0.67}}, "along [11-2]": {"migration_barrier_eV": {"r²SCAN": 0.78, "PBEsol": 0.91, "RPBE": 0.67}}, "segregation_energy_eV_negative_if_bound": {"r²SCAN": -1.34, "PBEsol": -1.55, "RPBE": -1.21}, "easiest_top_over_the_lowest_state_in_the_perfect_crystal_eV": {"r²SCAN": -0.56, "PBEsol": -0.64, "RPBE": -0.54}, "easiest_direction_less_the_perfect_crystal_eV": {"r²SCAN": 0.22, "PBEsol": 0.41, "RPBE": 0.22}, "agreement": "The methods agree on the sign. In r²SCAN, PBEsol and RPBE the migration barrier is higher along the boundary. They span 0.19 eV, or 46% of the largest.", "with_the_segregation_energy_counted": {"about": "That difference plus the segregation energy is the change in the activation energy of the flux that this defect carries, while it's dilute and in equilibrium with the perfect crystal. A strongly bound one soon fills its sites, and then gains less. Another defect may carry more.", "easiest_direction_less_the_perfect_crystal_eV": {"r²SCAN": -1.13, "PBEsol": -1.13, "RPBE": -1.0}, "agreement": "The methods agree on the sign. In r²SCAN, PBEsol and RPBE that flux has a lower activation energy along the boundary. They span 0.13 eV, or 12% of the largest."}, "log10_rates": {"about": "The common logarithm of (kT/h) exp(−E/kT), per second, with that migration barrier as E. The prefactor is assumed, and entropies and correlation are left out, so it may be off by a few powers of ten. It's for a defect that is already there.", "at_100_C": {"easiest direction": {"r²SCAN": 2.4, "PBEsol": 0.6, "RPBE": 3.8, "spread": 3.2}, "perfect crystal": {"r²SCAN": 5.2, "PBEsol": 6.1, "RPBE": 6.8, "spread": 1.6}}, "at_400_C": {"easiest direction": {"r²SCAN": 7.3, "PBEsol": 6.3, "RPBE": 8.1, "spread": 1.8}, "perfect crystal": {"r²SCAN": 8.9, "PBEsol": 9.4, "RPBE": 9.8, "spread": 0.9}}}}, "structures": {"of": "C as an interstitial, at the boundary, relaxed in r²SCAN", "cell_A": [[9.5214, -3.2983, 0.0], [7.6171, 6.5966, 0.0], [0.0, 0.0, 32.7343]], "boundary_at_z_A": 16.37, "symbols": "Si Si Si Si Si Si Si Si Si Si Si Si Si Si Ni Si Si Ni Si Si Ni Si Si Ni Si Si Ni Si Si Ni Si Si Ni Si Si Ni Si Si Ni Si Si Ni Ni Si Si Ni Si Si Ni Si Si Ni Si Si Ni Si Si Ni Si Si Ni Si Si Ni Si Si Ni Si Si Ni Ni Si Si Ni Si Si Ni Si Si Ni Si Si Ni Si Si Ni Si Si Ni Si Si Ni Si Si Ni Si Si Ni Ni Si Si Ni Si Si Ni Si Si Ni Si Si Ni Si Si Ni Si Si Ni Si Si Ni Si Si Ni Si Si Ni Ni Si Si Ni Si Si Ni Si Si Ni Si Si Ni Si Si Ni Si Si Ni Si Si Ni Si Si Ni Si Si Ni Ni Si Si Ni Si Si Ni Si Si Ni Si Si Ni Si Si Ni Si Si Ni Si Si Ni Si Si Ni Si Si Ni Ni Si Si Ni Si Si Ni Si Si Ni Si Si Ni Si Si Ni Si Si Ni Si Si Ni Si Si Ni Si Si Ni C", "lowest_form_A": [[1.9, 0.0, 1.2], [1.9, 0.0, 31.53], [5.71, 0.0, 1.2], [5.71, 0.0, 31.53], [7.62, 3.3, 1.2], [7.62, 3.3, 31.53], [9.52, 0.0, 1.2], [9.52, 0.0, 31.53], [11.43, 3.3, 1.2], [11.43, 3.3, 31.53], [13.33, -0.0, 1.2], [13.33, -0.0, 31.53], [15.23, 3.3, 1.2], [15.23, 3.3, 31.53], [1.9, 2.2, 2.09], [3.81, 1.1, 2.66], [1.9, 2.2, 4.32], [3.81, 1.1, 5.12], [1.9, -0.0, 5.84], [3.81, 1.09, 7.42], [1.9, -0.0, 8.18], [1.91, 2.19, 8.98], [1.91, -0.01, 10.54], [1.9, 2.18, 11.29], [3.8, 1.09, 12.1], [1.9, 2.14, 13.76], [3.86, 1.1, 14.36], [3.22, 0.28, 16.37], [0.62, 0.28, 16.37], [3.86, 1.1, 18.38], [1.91, 2.14, 18.98], [3.81, 1.09, 20.63], [1.9, 2.18, 21.45], [1.91, -0.01, 22.2], [1.91, 2.19, 23.76], [1.91, -0.0, 24.55], [3.81, 1.09, 25.31], [1.9, -0.0, 26.9], [3.81, 1.1, 27.62], [1.9, 2.2, 28.42], [3.81, 1.1, 30.08], [1.9, 2.2, 30.65], [5.71, 2.2, 2.09], [7.62, 1.1, 2.67], [5.71, 2.19, 4.32], [7.62, 1.1, 5.13], [5.71, -0.0, 5.84], [7.62, 1.09, 7.43], [5.71, -0.01, 8.2], [5.72, 2.19, 8.96], [5.71, -0.01, 10.54], [5.71, 2.19, 11.26], [7.61, 1.09, 12.07], [5.72, 2.2, 13.69], [7.62, 1.1, 14.3], [5.75, -0.04, 15.16], [5.76, -0.04, 17.57], [7.62, 1.1, 18.44], [5.72, 2.2, 19.04], [7.61, 1.1, 20.67], [5.71, 2.19, 21.47], [5.71, -0.01, 22.19], [5.72, 2.19, 23.78], [5.71, -0.01, 24.54], [7.62, 1.09, 25.3], [5.71, -0.01, 26.89], [7.62, 1.09, 27.61], [5.71, 2.19, 28.42], [7.62, 1.1, 30.07], [5.71, 2.2, 30.65], [7.62, 5.5, 2.09], [9.52, 4.4, 2.66], [7.62, 5.5, 4.32], [9.52, 4.4, 5.12], [7.62, 3.3, 5.84], [9.52, 4.39, 7.43], [7.62, 3.29, 8.2], [7.63, 5.49, 8.97], [7.62, 3.29, 10.55], [7.63, 5.48, 11.27], [9.52, 4.43, 12.21], [7.63, 5.5, 13.68], [9.52, 4.47, 14.53], [7.57, 3.29, 15.17], [7.57, 3.29, 17.57], [9.52, 4.47, 18.2], [7.63, 5.5, 19.06], [9.52, 4.43, 20.53], [7.64, 5.48, 21.47], [7.62, 3.29, 22.19], [7.63, 5.49, 23.77], [7.62, 3.29, 24.54], [9.52, 4.39, 25.31], [7.62, 3.29, 26.89], [9.52, 4.39, 27.62], [7.61, 5.5, 28.41], [9.52, 4.4, 30.07], [7.62, 5.5, 30.65], [9.52, 2.2, 2.09], [11.42, 1.1, 2.66], [9.52, 2.2, 4.32], [11.42, 1.1, 5.12], [9.52, 0.0, 5.86], [11.42, 1.1, 7.43], [9.53, 0.01, 8.22], [9.52, 2.21, 9.0], [9.53, 0.01, 10.57], [9.52, 2.23, 11.34], [11.43, 1.08, 12.07], [9.53, 2.26, 13.79], [11.42, 1.08, 14.3], [9.52, 0.0, 15.16], [9.53, 0.0, 17.57], [11.42, 1.08, 18.44], [9.53, 2.26, 18.94], [11.43, 1.08, 20.66], [9.52, 2.23, 21.4], [9.53, 0.01, 22.16], [9.52, 2.21, 23.74], [9.53, 0.01, 24.51], [11.43, 1.1, 25.31], [9.52, 0.0, 26.88], [11.42, 1.1, 27.62], [9.52, 2.19, 28.42], [11.42, 1.1, 30.07], [9.52, 2.2, 30.65], [11.43, 5.5, 2.09], [13.33, 4.4, 2.66], [11.42, 5.49, 4.32], [13.33, 4.39, 5.12], [11.42, 3.3, 5.84], [13.33, 4.39, 7.43], [11.42, 3.29, 8.2], [11.42, 5.49, 8.97], [11.42, 3.29, 10.55], [11.42, 5.48, 11.27], [13.33, 4.4, 12.05], [11.41, 5.5, 13.68], [13.33, 4.4, 14.28], [11.48, 3.28, 15.17], [11.48, 3.28, 17.56], [13.33, 4.4, 18.46], [11.41, 5.5, 19.05], [13.33, 4.4, 20.68], [11.42, 5.48, 21.46], [11.42, 3.29, 22.19], [11.42, 5.49, 23.77], [11.42, 3.29, 24.54], [13.33, 4.39, 25.3], [11.42, 3.29, 26.89], [13.33, 4.39, 27.61], [11.42, 5.49, 28.42], [13.33, 4.4, 30.07], [11.43, 5.5, 30.65], [13.33, 2.2, 2.09], [15.23, 1.1, 2.66], [13.33, 2.19, 4.32], [15.23, 1.1, 5.12], [13.33, -0.0, 5.84], [15.24, 1.09, 7.43], [13.33, -0.01, 8.2], [13.33, 2.19, 8.96], [13.32, -0.01, 10.55], [13.33, 2.19, 11.26], [15.24, 1.1, 12.05], [13.32, 2.18, 13.68], [15.23, 1.1, 14.27], [13.34, 0.01, 15.16], [13.34, 0.01, 17.57], [15.23, 1.1, 18.46], [13.32, 2.18, 19.05], [15.24, 1.1, 20.69], [13.33, 2.19, 21.47], [13.32, -0.01, 22.19], [13.33, 2.19, 23.78], [13.33, -0.01, 24.54], [15.24, 1.09, 25.31], [13.33, -0.0, 26.89], [15.23, 1.1, 27.61], [13.33, 2.19, 28.42], [15.23, 1.1, 30.07], [13.33, 2.2, 30.65], [15.23, 5.5, 2.09], [17.14, 4.4, 2.66], [15.23, 5.49, 4.32], [17.14, 4.4, 5.13], [15.24, 3.3, 5.84], [17.14, 4.4, 7.43], [15.24, 3.29, 8.2], [15.24, 5.49, 8.96], [15.24, 3.29, 10.54], [15.24, 5.49, 11.27], [17.14, 4.38, 12.1], [15.24, 5.49, 13.68], [17.1, 4.38, 14.36], [15.19, 3.26, 15.16], [15.19, 3.26, 17.57], [17.1, 4.38, 18.37], [15.24, 5.5, 19.05], [17.14, 4.38, 20.63], [15.24, 5.49, 21.47], [15.25, 3.29, 22.19], [15.24, 5.49, 23.77], [15.24, 3.29, 24.54], [17.14, 4.4, 25.3], [15.23, 3.29, 26.89], [17.14, 4.4, 27.61], [15.23, 5.49, 28.42], [17.14, 4.4, 30.07], [15.23, 5.5, 30.65], [1.92, -1.08, 16.37]], "top_of_the_easiest_route_A": [[1.9, 0.0, 1.2], [1.9, 0.0, 31.53], [5.71, 0.0, 1.2], [5.71, 0.0, 31.53], [7.62, 3.3, 1.2], [7.62, 3.3, 31.53], [9.52, 0.0, 1.2], [9.52, 0.0, 31.53], [11.43, 3.3, 1.2], [11.43, 3.3, 31.53], [13.33, 0.0, 1.2], [13.33, 0.0, 31.53], [15.23, 3.3, 1.2], [15.23, 3.3, 31.53], [1.9, 2.2, 2.08], [3.8, 1.1, 2.65], [1.86, 2.22, 4.31], [3.77, 1.12, 5.1], [1.86, 0.02, 5.82], [3.74, 1.13, 7.4], [1.84, 0.03, 8.16], [1.84, 2.23, 8.93], [1.82, 0.03, 10.51], [1.81, 2.24, 11.22], [3.66, 1.12, 12.11], [1.78, 2.26, 13.65], [3.66, 1.13, 14.36], [2.24, -0.19, 17.6], [0.43, 0.54, 16.1], [3.94, 1.02, 18.47], [2.05, 2.13, 19.06], [3.91, 1.04, 20.7], [1.98, 2.13, 21.48], [2.0, -0.06, 22.22], [1.97, 2.14, 23.79], [1.98, -0.05, 24.56], [3.88, 1.05, 25.32], [1.95, -0.03, 26.91], [3.85, 1.07, 27.62], [1.94, 2.17, 28.42], [3.82, 1.1, 30.08], [1.91, 2.2, 30.65], [5.71, 2.2, 2.08], [7.61, 1.1, 2.65], [5.68, 2.22, 4.3], [7.57, 1.12, 5.1], [5.67, 0.02, 5.82], [7.54, 1.12, 7.41], [5.63, 0.03, 8.17], [5.63, 2.22, 8.97], [5.6, 0.04, 10.52], [5.58, 2.22, 11.31], [7.52, 1.15, 12.05], [5.57, 2.25, 13.76], [7.5, 1.19, 14.28], [5.63, 0.05, 15.18], [5.81, -0.07, 17.57], [7.73, 1.0, 18.44], [5.84, 2.13, 19.04], [7.72, 1.03, 20.67], [5.82, 2.14, 21.48], [5.82, -0.07, 22.2], [5.79, 2.15, 23.79], [5.79, -0.06, 24.54], [7.68, 1.06, 25.32], [5.76, -0.04, 26.9], [7.65, 1.07, 27.63], [5.75, 2.17, 28.43], [7.62, 1.1, 30.08], [5.72, 2.2, 30.66], [7.61, 5.5, 2.08], [9.51, 4.4, 2.66], [7.58, 5.52, 4.31], [9.48, 4.41, 5.12], [7.57, 3.31, 5.84], [9.45, 4.42, 7.42], [7.54, 3.31, 8.19], [7.55, 5.52, 8.93], [7.51, 3.32, 10.54], [7.54, 5.52, 11.21], [9.43, 4.48, 12.15], [7.49, 5.56, 13.59], [9.43, 4.58, 14.45], [7.5, 3.36, 15.18], [7.71, 3.21, 17.58], [9.64, 4.29, 18.49], [7.74, 5.4, 19.09], [9.61, 4.33, 20.71], [7.71, 5.45, 21.49], [7.71, 3.24, 22.22], [7.69, 5.45, 23.79], [7.68, 3.26, 24.56], [9.58, 4.35, 25.33], [7.66, 3.27, 26.91], [9.56, 4.37, 27.63], [7.65, 5.47, 28.43], [9.53, 4.4, 30.08], [7.62, 5.5, 30.66], [9.52, 2.2, 2.08], [11.42, 1.1, 2.66], [9.48, 2.21, 4.31], [11.38, 1.12, 5.11], [9.48, 0.03, 5.84], [11.36, 1.13, 7.41], [9.45, 0.05, 8.19], [9.45, 2.24, 8.98], [9.43, 0.07, 10.54], [9.43, 2.27, 11.31], [11.33, 1.13, 12.05], [9.41, 2.34, 13.76], [11.3, 1.17, 14.28], [9.4, 0.08, 15.12], [9.64, -0.04, 17.52], [11.52, 1.01, 18.45], [9.63, 2.1, 19.05], [11.52, 1.03, 20.69], [9.61, 2.13, 21.49], [9.61, -0.06, 22.22], [9.59, 2.15, 23.8], [9.58, -0.05, 24.56], [11.49, 1.05, 25.32], [9.56, -0.03, 26.91], [11.46, 1.07, 27.63], [9.56, 2.17, 28.43], [11.43, 1.1, 30.08], [9.52, 2.2, 30.66], [11.42, 5.5, 2.08], [13.32, 4.4, 2.66], [11.38, 5.51, 4.31], [13.29, 4.42, 5.11], [11.38, 3.32, 5.83], [13.26, 4.42, 7.41], [11.35, 3.32, 8.18], [11.35, 5.53, 8.95], [11.33, 3.34, 10.53], [11.33, 5.53, 11.26], [13.23, 4.44, 12.05], [11.33, 5.55, 13.68], [13.23, 4.44, 14.28], [11.36, 3.34, 15.18], [11.54, 3.21, 17.58], [13.47, 4.31, 18.43], [11.59, 5.39, 19.08], [13.44, 4.32, 20.68], [11.53, 5.42, 21.48], [11.52, 3.23, 22.22], [11.5, 5.44, 23.79], [11.49, 3.25, 24.56], [13.39, 4.35, 25.32], [11.46, 3.26, 26.91], [13.37, 4.37, 27.63], [11.46, 5.47, 28.43], [13.34, 4.4, 30.08], [11.43, 5.5, 30.66], [13.33, 2.2, 2.08], [15.23, 1.1, 2.65], [13.29, 2.22, 4.31], [15.2, 1.12, 5.1], [13.29, 0.02, 5.82], [15.17, 1.12, 7.41], [13.27, 0.03, 8.17], [13.26, 2.23, 8.95], [13.24, 0.04, 10.52], [13.24, 2.24, 11.26], [15.15, 1.15, 12.05], [13.21, 2.24, 13.68], [15.13, 1.16, 14.28], [13.22, 0.06, 15.18], [13.44, -0.07, 17.57], [15.34, 1.04, 18.46], [13.42, 2.11, 19.06], [15.33, 1.04, 20.69], [13.42, 2.13, 21.49], [13.42, -0.07, 22.21], [13.4, 2.15, 23.8], [13.39, -0.06, 24.55], [15.29, 1.05, 25.32], [13.37, -0.04, 26.9], [15.27, 1.07, 27.62], [13.36, 2.17, 28.43], [15.24, 1.1, 30.08], [13.33, 2.2, 30.66], [15.23, 5.5, 2.08], [17.13, 4.4, 2.66], [15.2, 5.51, 4.31], [17.1, 4.42, 5.12], [15.19, 3.32, 5.83], [17.07, 4.43, 7.42], [15.16, 3.32, 8.17], [15.16, 5.53, 8.93], [15.14, 3.33, 10.51], [15.12, 5.55, 11.22], [17.04, 4.44, 11.97], [15.05, 5.62, 13.63], [16.92, 4.53, 14.18], [15.12, 3.34, 15.12], [15.33, 3.18, 17.54], [17.32, 4.3, 18.3], [15.38, 5.4, 19.02], [17.25, 4.32, 20.61], [15.35, 5.42, 21.45], [15.32, 3.23, 22.22], [15.32, 5.44, 23.77], [15.3, 3.25, 24.56], [17.2, 4.35, 25.32], [15.27, 3.27, 26.91], [17.18, 4.37, 27.63], [15.27, 5.47, 28.43], [17.14, 4.4, 30.08], [15.24, 5.5, 30.66], [1.84, -0.62, 15.86]]}, "notes_on_the_results": {"doubts": ["For C as an interstitial, at the boundary: its lowest form also has Si of the clean cell over 0.7 Å from any site, as when the guest pushes an atom aside or takes its place."]}, "run_times": ["search for forms and paths on the learned potential PET-MAD (211 atoms): 9,684 s on 16 vCPUs (Intel Xeon).", "r²SCAN relaxations of forms, paths and saddles in the DFT code, 24 runs (211 atoms): 122 to 1,090 s each on 16 vCPUs (AMD EPYC, AMD EPYC 9755, Intel Xeon, Intel Xeon 6975P-C).", "search for forms and paths on the learned potential PET-MAD, 16 runs (97 to 211 atoms): 3 to 4,666 s each on 8 vCPUs (AMD EPYC, Intel Xeon).", "r²SCAN single point, with a search for lower electronic states, in the DFT code, 9 runs (211 atoms): 58 to 68 s each on one H100.", "PBEsol stresses of the perfect crystal, for its lattice, in the DFT code (3 atoms): 6 s on 16 vCPUs (AMD EPYC).", "PBEsol single point, with a search for lower electronic states, in the DFT code, 4 runs (210 to 211 atoms): 25 to 36 s each on one H100.", "RPBE stresses of the perfect crystal, for its lattice, in the DFT code (3 atoms): 6 s on 16 vCPUs (AMD EPYC).", "RPBE single point, with a search for lower electronic states, in the DFT code, 4 runs (210 to 211 atoms): 26 to 31 s each on one H100.", "r²SCAN single point, with a search for lower electronic states, in the DFT code (210 atoms): 57 s on one H200.", "r²SCAN relaxations of forms, paths and saddles in the DFT code, 6 runs (97 atoms): 101 to 359 s each on 8 vCPUs (AMD EPYC, Intel Xeon).", "r²SCAN single point, with a search for lower electronic states, in the DFT code, 5 runs (96 to 97 atoms): 311 to 1,004 s each on 8 vCPUs (AMD EPYC, Intel Xeon).", "PBEsol single point, with a search for lower electronic states, in the DFT code, 4 runs (96 to 97 atoms): 169 to 234 s each on 8 vCPUs (AMD EPYC, AMD EPYC 9755, Intel Xeon).", "RPBE single point, with a search for lower electronic states, in the DFT code, 4 runs (96 to 97 atoms): 176 to 262 s each on 8 vCPUs (AMD EPYC, AMD EPYC 9755, Intel Xeon)."]}